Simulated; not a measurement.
{"formula": "MgVRh", "space_group": "P4/nmm", "property": "orbital make-up of the electronic states", "method": {"name": "r²SCAN, with Löwdin's projections of the states", "program": "our DFT code", "known_error": "In our tests on 61 crystals, our DFT code and VASP agreed within 0.05 eV on a centre and 1 point on a share nine times in ten, but another choice of orbitals often changes a share by 10 to 60% of itself, and typically moves a centre by 0.1 eV, or by 0.3 for an early metal's d and 0.7 for a metal's p."}, "notes": ["Our DFT code projects the states on free atoms' orbitals, made orthogonal by Löwdin's method, and our own script averages over energy, so counts and shares are approximate.", "A shell's centre is the mean energy of the middle 80% of its filled states, over all its element's atoms, and its marks are the means around their 10% and 90% points. Its count includes its share of the bonds, so a formally empty shell has one too.", "Energies are from the Fermi level, and states are counted down to −12 eV, or −17 for V 3d. A shell may have gaps between its marks, so its centre is a mean and needn't be a level. Weight in a distant band can pull a mark far out, and the centre too.", "Densities of states are of both spins, and are converged to about 5%, except beside narrow peaks and in dips. Those at the Fermi level are averaged over about 0.1 eV, so beside a steep edge they take in its tail.", "The rest of the states lies in shells that aren't named, such as most elements' outer s, or in no orbital, as between the atoms. Most metals' empty p shells aren't projected on, so their neighbours' counts and shares take in part of that weight."], "values": {"filled_shells": {"V 3d": {"electrons_per_atom": 3.9, "centre_eV": -2.4, "lower_mark_eV": -4.5, "upper_mark_eV": -0.6}, "Rh 4d": {"electrons_per_atom": 8.5, "centre_eV": -3.39, "lower_mark_eV": -4.8, "upper_mark_eV": -1.7}}, "states_at_the_fermi_level_per_eV_per_atom": 0.47, "mean_states_per_eV_per_atom_in_ranges_from_the_fermi_level": {"−1.5 to 0 eV": 0.57, "−0.3 to 0 eV": 0.37, "0 to 0.3 eV": 0.62, "0 to 1.5 eV": 1.08}, "shares_at_the_fermi_level_percent": {"V 3d": 55, "Rh 4d": 23, "the rest": 21}, "states_at_the_fermi_level_per_eV_per_atom_of_its_element": {"V 3d": 0.78, "Rh 4d": 0.33}}, "structure": {"origin_choice": 2, "cell": {"a": 2.976, "c": 10.439}, "sites": [["Mg", "2c", 0.25, 0.25, 0.1203], ["V", "2c", 0.25, 0.25, 0.426], ["Rh", "2c", 0.25, 0.25, 0.7098]], "relaxed_in": "r²SCAN", "starting_structure": "a guess, made by putting other elements into another crystal's structure, and relaxing or resizing it with learned potentials"}, "ground_state": {"method": "r²SCAN", "program": "our DFT code", "energy_above_hull_meV_per_atom": 2, "magnetic_order": "none"}, "notes_on_the_results": {"notes": ["Within 1.5 eV of the Fermi level the density of states, per eV and atom and averaged over about 0.1 eV, is highest (1.35) at +0.75 eV. Within 1.5 eV of the Fermi level it is lowest (0.33) at −0.25 eV."]}, "run_times": {"this_property": ["Our DFT code, r²SCAN single point with density of states (6 atoms, 576 k-points, 3,388-point k-mesh for the density of states): 25 s on 4 vCPUs (AMD EPYC)."]}}